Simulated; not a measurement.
{"series": "Thermal ALD on θ-CuAl₂(001) with Al(CH3)2Cl and then H2", "what_changes": "the metal's precursor", "about": "These values are gathered from the members' own records, and the series may have further members that aren't given here. A pair of members is compared in the methods that have both. The methods disagree on it if two put it in opposite orders, each by more than any stated margin, and it's otherwise too close to tell if one is within that margin. Signs are counted likewise. A percentage is null where the mean size is within the margin. Agreement between methods doesn't show that they're right.", "quantities": [{"quantity": "the lowest temperature at which the film grows, limited or not, in K", "methods_and_checks": ["Our own mean-field simulations of thermal ALD on one face of the film, every 25 °C from 50 to 650 °C, with rate constants from plane-wave DFT: rev-vdW-DF2's structures and vibrations, and each functional's single points. Doses are 10 Pa of the precursor for 2 s and 100 Pa of each co-reactant for 10 s. optB88-vdW is close kin to rev-vdW-DF2, and RPBE has no dispersion, which can give a molecule a false barrier to landing. The model has only the film's own surface and buries free carbon only where a quantity says so, so it can miss the decomposition that ends a real window. It assumes that by-products never return, so that an uphill cycle can run, that a dose of Si or B limits itself, and that just one layer of a compound film can react in a cycle, and mixes freely. It also assumes that H and a co-reactant's own species don't crowd the precursor's, though in DFT's layers they do. Many windows rest on that, so a note gives rev-vdW-DF2's value with shared crowding where it differs. Each cycle has its own list of steps, whose choice can change a carbon-bearing precursor's growth hundreds of times, and decide whether there is any. A full layer can jam, since a step's products need their whole size in it, which can give a false lack of growth. Growth can be very sensitive to those sizes: making one residue 7% smaller cut one cycle's a hundredfold, and giving fragments that differ only in H their own sizes, in place of one, moved some onsets by over 200 K, in several functionals alike. Growth counts as the film's where it's near its composition, the precursor doesn't go on depositing with its residues, and no one foreign solid stays favoured, with over one atom a nm² of its foreign elements on the face, through all the doses (in unlimited growth, the precursor's) of the last cycle, or of most of the last ones where they swing. One usually is after some dose, so a real film may be impure. Growth doesn't count as self-limited where a longer dose of the precursor, or of a co-reactant with Al or Zn, was found to raise the deposit steeply, to several layers. All four functionals put every checked deposition from a halide, a carbonyl or RuO4 too far uphill, by about half of its enthalpy's mean size, so a lack of growth, or etching, may be false even where they agree. This model missed our pass mark against published processes (70% of each outcome right, and temperatures within 50 K, better than guessing their median and 75% in order). So did an earlier version, whose cases guided its changes. It ran at its own doses, on flat faces, and is fitted to no case, but wasn't built blind to any. Growth counted, self-limited or not, at any temperature that the paper tried, unless one foreign solid stayed favoured. The figures are rev-vdW-DF2's. Its new cases are too few for a pass. Of 6 processes that grew the metal, it grew it in 3, but all of those are just old cases with one more dose. In 6 that grew an oxide or a nitride, it grew no metal, but nothing else either. For 7 precursors, its temperatures of decomposition were a mean 219 K from the published ones (42% of the absolute temperature; +162 K with its sign), or 120 K (23%; +40 K) if their carbon can become graphite, against 85 K for guessing their median. Many of the published ones are only upper bounds, and one is disputed. On the old cases, which are no test of the changes, it grew the metal in 19 of the 24 that did (RPBE in 4, and rev-vdW-DF2 in 2 if every adsorbate crowds every other), and wrongly in 3 of the 11 that didn't. It was off by 78 K (16%; +58 K) in 18 lowest reported temperatures of growth, against 47 K for guessing, and by 267 K (50%; +255 K) in 8 of decomposition, or 126 K (24%; +37 K) with graphite, against 86 K. Temperatures outside 50 to 650 °C count as those ends, and without graphite 9 of the 15 precursors didn't decompose below 650 °C. Most of the processes that grew the metal burn the ligands of Ru, Rh or Ir, and none confirms the model's growth from a chloride, or of a silicide or an aluminide. The model also missed our pass mark on published processes for Co, Cu, Ni, Pt, W and four nitrides, with no silicide or aluminide among them. They were listed beforehand, but the model was then changed after runs on closely related cycles, and a few weren't calculated. In rev-vdW-DF2 it grew the metal in 13 of 15 that did (7 if every adsorbate crowds every other, and 4 in RPBE), though two of those were only a Cu precursor's own decomposition. The count stayed at 13 until more of nitrogen's steps were added, which made it 14, but that came after these results had been seen, so the gain is no test. It grew the metal in just 2 of 12 more that had been set aside as poorer tests. It grew a conducting nitride in 2 of 10 that did, and only from 450 °C. Of 28 that gave an oxide, another nitride or nothing, it wrongly grew the conductor in 11 (4 with that crowding), and nothing in 14. With O₂ or O₃ as the only co-reactant, all 12 processes of Co, Cu, Ni and W really gave oxides, but it gave the metal in 7. It was off by a mean 122 K (23% of the absolute temperature; +89 K with its sign) in 11 lowest reported temperatures of growth, most of all on the nitrides, against 79 K for guessing their median. In 11 temperatures of decomposition, many only bounds and none on Cu or Ni, it was off by 264 K (51%; +264 K), or 135 K (26%; +84 K) with graphite, against 66 K. Those figures count as 650 °C the 2 that didn't grow below that, and the 7 that didn't decompose (1 with graphite)."], "members": [{"member": "Cu(P(CH3)3)(acac)", "note": "None up to 923 K in rev-vdW-DF2, r²SCAN+rVV10, optB88-vdW and RPBE. The cycles already deposit from 873 K in rev-vdW-DF2 (solid Al2O3) and 898 K in optB88-vdW (solid Al2O3), and only the favouring of that solid keeps this from counting. How much of it would form wasn't calculated. As the precursor lands, a ligand already lets go of much of its hold on the metal, so its binding includes that, and its first barriers aren't those of the whole molecule. Whether a search finds such a form is partly chance, and can make similar precursors' binding differ by over 2 eV. The precursor's carbon has no sink in the model's main runs, so any that stays shuts the face, and limits the growth by assumption. A lack of deposition by the precursor alone, or a window's upper end, is therefore no sign that it's stable. In the other limit, if its carbon can also become graphite with no barrier, which may be too easy, the precursor alone still stops up to 650 °C in rev-vdW-DF2. Other residues, or fragments that don't reach bare C, can still shut the face, so that is no sign of stability either. At 200 °C in rev-vdW-DF2 the cycles don't settle, but swing, and their mean is given. Such swings need the model's uniform layer, and may not be real. Near or below the simulated amounts of Cu* and O*, DFT's layers rebuild the face or react, so their saturation is unsure, and a real face may go on reacting."}, {"member": "Cu(P(CH3)3)Cp", "note": "None up to 923 K in rev-vdW-DF2, r²SCAN+rVV10, optB88-vdW and RPBE. The cycles already deposit from 648 K in r²SCAN+rVV10 (solid C) and 548 K in RPBE (solid C), and only the favouring of that solid keeps this from counting. How much of it would form wasn't calculated. As the precursor lands, a ligand already lets go of much of its hold on the metal, so its binding includes that, and its first barriers aren't those of the whole molecule. Whether a search finds such a form is partly chance, and can make similar precursors' binding differ by over 2 eV. The precursor's carbon has no sink in the model's main runs, so any that stays shuts the face, and limits the growth by assumption. A lack of deposition by the precursor alone, or a window's upper end, is therefore no sign that it's stable. In the other limit, if its carbon can also become graphite with no barrier, which may be too easy, the precursor alone first goes on depositing at 325 °C in rev-vdW-DF2. Only bare C atoms and chains become graphite, so any other fragments can jam the face, and delay that by over 100 K. Growth counts as self-limited at 600 to 650 °C in optB88-vdW, but may not be saturated, since at up to 100 K less the deposit rises steeply with a longer dose. At 350 °C in rev-vdW-DF2; 400 °C in optB88-vdW the cycles don't settle, but swing, and their mean is given. Such swings need the model's uniform layer, and may not be real. In rev-vdW-DF2 at 350 to 400 °C a dose converts or removes nearly all of the main solid in the one layer within reach, so with a deeper reach it might go on. Near or below the simulated amounts of Cu* and CH3*, DFT's layers rebuild the face or react, so their saturation is unsure, and a real face may go on reacting."}, {"member": "Cu(acac)2", "note": "None up to 923 K in rev-vdW-DF2, r²SCAN+rVV10, optB88-vdW and RPBE. The cycles already deposit from 848 K in rev-vdW-DF2 (solid Al2O3) and 923 K in optB88-vdW (solid Al2O3), and only the favouring of that solid keeps this from counting. How much of it would form wasn't calculated. As the precursor lands, a ligand already lets go of much of its hold on the metal, so its binding includes that, and its first barriers aren't those of the whole molecule. Whether a search finds such a form is partly chance, and can make similar precursors' binding differ by over 2 eV. The precursor's carbon has no sink in the model's main runs, so any that stays shuts the face, and limits the growth by assumption. A lack of deposition by the precursor alone, or a window's upper end, is therefore no sign that it's stable. In the other limit, if its carbon can also become graphite with no barrier, which may be too easy, the precursor alone still stops up to 650 °C in rev-vdW-DF2. Other residues, or fragments that don't reach bare C, can still shut the face, so that is no sign of stability either. Near or below the simulated amounts of O*, DFT's layers rebuild the face or react, so their saturation is unsure, and a real face may go on reacting."}, {"member": "Cu(dmap)2", "note": "None up to 923 K in rev-vdW-DF2, r²SCAN+rVV10, optB88-vdW and RPBE. The cycles already deposit from 823 K in rev-vdW-DF2 (solid AlN), 898 K in optB88-vdW (solid AlN) and 873 K in RPBE (solid Al2O3), and only the favouring of that solid keeps this from counting. How much of it would form wasn't calculated. As the precursor lands, a ligand already lets go of much of its hold on the metal, so its binding includes that, and its first barriers aren't those of the whole molecule. Whether a search finds such a form is partly chance, and can make similar precursors' binding differ by over 2 eV. The precursor's carbon has no sink in the model's main runs, so any that stays shuts the face, and limits the growth by assumption. A lack of deposition by the precursor alone, or a window's upper end, is therefore no sign that it's stable. In the other limit, if its carbon can also become graphite with no barrier, which may be too easy, the precursor alone still stops up to 650 °C in rev-vdW-DF2. Other residues, or fragments that don't reach bare C, can still shut the face, so that is no sign of stability either. Growth counts as self-limited at 525 to 575 °C in optB88-vdW; 600 °C in RPBE, but may not be saturated, since at up to 100 K less the deposit rises steeply with a longer dose. At 125 °C in optB88-vdW, where no growth is given, Cu starts to deposit within 200 more cycles, though perhaps not as the pure film. A functional was run so long at one temperature at most, so growth may start late at others too. In rev-vdW-DF2 at 250 to 325 °C a dose converts or removes nearly all of the main solid in the one layer within reach, so with a deeper reach it might go on. Near or below the simulated amounts of Cu*, dmap* and O*, DFT's layers rebuild the face or react, so their saturation is unsure, and a real face may go on reacting."}, {"member": "Cu(hfac)(cod)", "note": "None up to 923 K in rev-vdW-DF2, r²SCAN+rVV10, optB88-vdW and RPBE. As the precursor lands, a ligand already lets go of much of its hold on the metal, so its binding includes that, and its first barriers aren't those of the whole molecule. Whether a search finds such a form is partly chance, and can make similar precursors' binding differ by over 2 eV. The precursor's carbon has no sink in the model's main runs, so any that stays shuts the face, and limits the growth by assumption. A lack of deposition by the precursor alone, or a window's upper end, is therefore no sign that it's stable. In the other limit, if its carbon can also become graphite with no barrier, which may be too easy, the precursor alone still stops up to 650 °C in rev-vdW-DF2. Other residues, or fragments that don't reach bare C, can still shut the face, so that is no sign of stability either. Near or below the simulated amounts of F*, DFT's layers rebuild the face or react, so their saturation is unsure, and a real face may go on reacting."}, {"member": "Cu(hfac)(vtms)", "note": "None up to 923 K in rev-vdW-DF2, r²SCAN+rVV10, optB88-vdW and RPBE. The precursor's carbon has no sink in the model's main runs, so any that stays shuts the face, and limits the growth by assumption. A lack of deposition by the precursor alone, or a window's upper end, is therefore no sign that it's stable. In the other limit, if its carbon can also become graphite with no barrier, which may be too easy, the precursor alone still stops up to 650 °C in rev-vdW-DF2. Other residues, or fragments that don't reach bare C, can still shut the face, so that is no sign of stability either. Near or below the simulated amounts of F*, DFT's layers rebuild the face or react, so their saturation is unsure, and a real face may go on reacting."}, {"member": "Cu(hfac)2", "note": "None up to 923 K in rev-vdW-DF2, r²SCAN+rVV10, optB88-vdW and RPBE. The cycles already deposit from 623 K in rev-vdW-DF2 (solid C) and 623 K in optB88-vdW (solid C), and only the favouring of that solid keeps this from counting. How much of it would form wasn't calculated. As the precursor lands, a ligand already lets go of much of its hold on the metal, so its binding includes that, and its first barriers aren't those of the whole molecule. Whether a search finds such a form is partly chance, and can make similar precursors' binding differ by over 2 eV. The precursor's carbon has no sink in the model's main runs, so any that stays shuts the face, and limits the growth by assumption. A lack of deposition by the precursor alone, or a window's upper end, is therefore no sign that it's stable. In the other limit, if its carbon can also become graphite with no barrier, which may be too easy, the precursor alone still stops up to 650 °C in rev-vdW-DF2. Other residues, or fragments that don't reach bare C, can still shut the face, so that is no sign of stability either. At 275 to 325 °C in r²SCAN+rVV10; 325 °C in optB88-vdW the cycles don't settle, but swing, and their mean is given. Such swings need the model's uniform layer, and may not be real. Near or below the simulated amounts of F* and O*, DFT's layers rebuild the face or react, so their saturation is unsure, and a real face may go on reacting."}, {"member": "[Cu(Me-amd)]2", "note": "None up to 923 K in rev-vdW-DF2, r²SCAN+rVV10, optB88-vdW and RPBE. The cycles already deposit from 598 K in r²SCAN+rVV10 (solid AlN) and 548 K in RPBE (solid AlN), and only the favouring of that solid keeps this from counting. How much of it would form wasn't calculated. Any metal from the precursor by itself grows at this compound face's rates, though it would soon cover the face, so such growth may be false. As the precursor lands, a ligand already lets go of much of its hold on the metal, so its binding includes that, and its first barriers aren't those of the whole molecule. Whether a search finds such a form is partly chance, and can make similar precursors' binding differ by over 2 eV. The precursor's carbon has no sink in the model's main runs, so any that stays shuts the face, and limits the growth by assumption. A lack of deposition by the precursor alone, or a window's upper end, is therefore no sign that it's stable. In the other limit, if its carbon can also become graphite with no barrier, which may be too easy, the precursor alone first goes on depositing at 625 °C in rev-vdW-DF2. Only bare C atoms and chains become graphite, so any other fragments can jam the face, and delay that by over 100 K. Growth counts as self-limited at 575 to 650 °C in RPBE, but may not be saturated, since at up to 100 K less the deposit rises steeply with a longer dose. At 200 °C in RPBE, where no growth is given, Cu starts to deposit within 200 more cycles, though perhaps not as the pure film. A functional was run so long at one temperature at most, so growth may start late at others too. At 175 °C in rev-vdW-DF2; 325 °C in r²SCAN+rVV10; 175 to 200 °C in optB88-vdW the cycles don't settle, but swing, and their mean is given. Such swings need the model's uniform layer, and may not be real. Near or below the simulated amounts of Cu* and N*, DFT's layers rebuild the face or react, so their saturation is unsure, and a real face may go on reacting."}, {"member": "[Cu(iPr-amd)]2", "note": "None up to 923 K in rev-vdW-DF2, r²SCAN+rVV10, optB88-vdW and RPBE. As the precursor lands, a ligand already lets go of much of its hold on the metal, so its binding includes that, and its first barriers aren't those of the whole molecule. Whether a search finds such a form is partly chance, and can make similar precursors' binding differ by over 2 eV. The precursor's carbon has no sink in the model's main runs, so any that stays shuts the face, and limits the growth by assumption. A lack of deposition by the precursor alone, or a window's upper end, is therefore no sign that it's stable. In the other limit, if its carbon can also become graphite with no barrier, which may be too easy, the precursor alone still stops up to 650 °C in rev-vdW-DF2. Other residues, or fragments that don't reach bare C, can still shut the face, so that is no sign of stability either. Near or below the simulated amounts of N*, DFT's layers rebuild the face or react, so their saturation is unsure, and a real face may go on reacting."}, {"member": "[CuCl]3", "note": "None up to 923 K in rev-vdW-DF2, optB88-vdW and RPBE. The cycles already deposit from 673 K in RPBE (solid C), and only the favouring of that solid keeps this from counting. How much of it would form wasn't calculated. For this halide the functionals may err downhill. rev-vdW-DF2's enthalpy of 1/4 [CuCl]4(g) → Cu(s) + 1/2 Cl2(g) at 25 °C is 0.72 eV, 28% under ωB97M-V's 1.00 (which uses the metal's measured sublimation), and optB88-vdW's is near it. So their growth, above all by the precursor alone, may be false or begin too cold. Any metal from the precursor by itself grows at this compound face's rates, though it would soon cover the face, so such growth may be false. In rev-vdW-DF2 CuCl's dose is over 10,000 times its vapour pressure at 50 °C, so it would probably just condense there. The model doesn't let it, so any growth there may be false. Growth counts as self-limited at 550 to 650 °C in RPBE, though it's unlimited at a lower temperature. Only thresholds tell the two apart, so it may still rise in step with the dose. In rev-vdW-DF2 at 325 to 400 °C a dose converts or removes nearly all of the main solid in the one layer within reach, so with a deeper reach it might go on. Near or below the simulated amounts of Cu*, CH3*, CH* and Cl*, DFT's layers rebuild the face or react, so their saturation is unsure, and a real face may go on reacting.", "r²SCAN+rVV10": 698.0}, {"member": "[CuI]3", "note": "None up to 923 K in rev-vdW-DF2, optB88-vdW and RPBE. The cycles already deposit from 648 K in RPBE (solid C), and only the favouring of that solid keeps this from counting. How much of it would form wasn't calculated. For this halide the functionals may err downhill. rev-vdW-DF2's enthalpy of 1/4 [CuI]4(g) → Cu(s) + 1/2 I2(g) at 25 °C is 0.16 eV, 62% under ωB97M-V's 0.42 (which uses the metal's measured sublimation), and optB88-vdW's is near it. So their growth, above all by the precursor alone, may be false or begin too cold. Any metal from the precursor by itself grows at this compound face's rates, though it would soon cover the face, so such growth may be false. In rev-vdW-DF2 CuI's dose is over 10,000 times its vapour pressure at 50 to 175 °C, so it would probably just condense there. The model doesn't let it, so any growth there may be false. Growth counts as self-limited at 250 to 275 °C in r²SCAN+rVV10, though it's unlimited at a lower temperature. Only thresholds tell the two apart, so it may still rise in step with the dose. Near or below the simulated amounts of Cu*, CH3*, CH* and Cl*, DFT's layers rebuild the face or react, so their saturation is unsure, and a real face may go on reacting.", "r²SCAN+rVV10": 748.0}]}, {"quantity": "the lowest temperature at which the precursor by itself goes on depositing its metal, or a carbide, nitride, oxide or phosphide of it, in K", "methods_and_checks": ["Our own mean-field simulations of thermal ALD on one face of the film, every 25 °C from 50 to 650 °C, with rate constants from plane-wave DFT: rev-vdW-DF2's structures and vibrations, and each functional's single points. Doses are 10 Pa of the precursor for 2 s and 100 Pa of each co-reactant for 10 s. optB88-vdW is close kin to rev-vdW-DF2, and RPBE has no dispersion, which can give a molecule a false barrier to landing. The model has only the film's own surface and buries free carbon only where a quantity says so, so it can miss the decomposition that ends a real window. It assumes that by-products never return, so that an uphill cycle can run, that a dose of Si or B limits itself, and that just one layer of a compound film can react in a cycle, and mixes freely. It also assumes that H and a co-reactant's own species don't crowd the precursor's, though in DFT's layers they do. Many windows rest on that, so a note gives rev-vdW-DF2's value with shared crowding where it differs. Each cycle has its own list of steps, whose choice can change a carbon-bearing precursor's growth hundreds of times, and decide whether there is any. A full layer can jam, since a step's products need their whole size in it, which can give a false lack of growth. Growth can be very sensitive to those sizes: making one residue 7% smaller cut one cycle's a hundredfold, and giving fragments that differ only in H their own sizes, in place of one, moved some onsets by over 200 K, in several functionals alike. Growth counts as the film's where it's near its composition, the precursor doesn't go on depositing with its residues, and no one foreign solid stays favoured, with over one atom a nm² of its foreign elements on the face, through all the doses (in unlimited growth, the precursor's) of the last cycle, or of most of the last ones where they swing. One usually is after some dose, so a real film may be impure. Growth doesn't count as self-limited where a longer dose of the precursor, or of a co-reactant with Al or Zn, was found to raise the deposit steeply, to several layers. All four functionals put every checked deposition from a halide, a carbonyl or RuO4 too far uphill, by about half of its enthalpy's mean size, so a lack of growth, or etching, may be false even where they agree. This model missed our pass mark against published processes (70% of each outcome right, and temperatures within 50 K, better than guessing their median and 75% in order). So did an earlier version, whose cases guided its changes. It ran at its own doses, on flat faces, and is fitted to no case, but wasn't built blind to any. Growth counted, self-limited or not, at any temperature that the paper tried, unless one foreign solid stayed favoured. The figures are rev-vdW-DF2's. Its new cases are too few for a pass. Of 6 processes that grew the metal, it grew it in 3, but all of those are just old cases with one more dose. In 6 that grew an oxide or a nitride, it grew no metal, but nothing else either. For 7 precursors, its temperatures of decomposition were a mean 219 K from the published ones (42% of the absolute temperature; +162 K with its sign), or 120 K (23%; +40 K) if their carbon can become graphite, against 85 K for guessing their median. Many of the published ones are only upper bounds, and one is disputed. On the old cases, which are no test of the changes, it grew the metal in 19 of the 24 that did (RPBE in 4, and rev-vdW-DF2 in 2 if every adsorbate crowds every other), and wrongly in 3 of the 11 that didn't. It was off by 78 K (16%; +58 K) in 18 lowest reported temperatures of growth, against 47 K for guessing, and by 267 K (50%; +255 K) in 8 of decomposition, or 126 K (24%; +37 K) with graphite, against 86 K. Temperatures outside 50 to 650 °C count as those ends, and without graphite 9 of the 15 precursors didn't decompose below 650 °C. Most of the processes that grew the metal burn the ligands of Ru, Rh or Ir, and none confirms the model's growth from a chloride, or of a silicide or an aluminide. The model also missed our pass mark on published processes for Co, Cu, Ni, Pt, W and four nitrides, with no silicide or aluminide among them. They were listed beforehand, but the model was then changed after runs on closely related cycles, and a few weren't calculated. In rev-vdW-DF2 it grew the metal in 13 of 15 that did (7 if every adsorbate crowds every other, and 4 in RPBE), though two of those were only a Cu precursor's own decomposition. The count stayed at 13 until more of nitrogen's steps were added, which made it 14, but that came after these results had been seen, so the gain is no test. It grew the metal in just 2 of 12 more that had been set aside as poorer tests. It grew a conducting nitride in 2 of 10 that did, and only from 450 °C. Of 28 that gave an oxide, another nitride or nothing, it wrongly grew the conductor in 11 (4 with that crowding), and nothing in 14. With O₂ or O₃ as the only co-reactant, all 12 processes of Co, Cu, Ni and W really gave oxides, but it gave the metal in 7. It was off by a mean 122 K (23% of the absolute temperature; +89 K with its sign) in 11 lowest reported temperatures of growth, most of all on the nitrides, against 79 K for guessing their median. In 11 temperatures of decomposition, many only bounds and none on Cu or Ni, it was off by 264 K (51%; +264 K), or 135 K (26%; +84 K) with graphite, against 66 K. Those figures count as 650 °C the 2 that didn't grow below that, and the 7 that didn't decompose (1 with graphite)."], "members": [{"member": "Cu(P(CH3)3)(acac)", "note": "No temperature can be given in rev-vdW-DF2, r²SCAN+rVV10, optB88-vdW and RPBE. As the precursor lands, a ligand already lets go of much of its hold on the metal, so its binding includes that, and its first barriers aren't those of the whole molecule. Whether a search finds such a form is partly chance, and can make similar precursors' binding differ by over 2 eV. The precursor's carbon has no sink in the model's main runs, so any that stays shuts the face, and limits the growth by assumption. A lack of deposition by the precursor alone, or a window's upper end, is therefore no sign that it's stable. In the other limit, if its carbon can also become graphite with no barrier, which may be too easy, the precursor alone still stops up to 650 °C in rev-vdW-DF2. Other residues, or fragments that don't reach bare C, can still shut the face, so that is no sign of stability either. Near or below the simulated amounts of Cu* and O*, DFT's layers rebuild the face or react, so their saturation is unsure, and a real face may go on reacting."}, {"member": "Cu(P(CH3)3)Cp", "note": "No temperature can be given in rev-vdW-DF2, r²SCAN+rVV10, optB88-vdW and RPBE. As the precursor lands, a ligand already lets go of much of its hold on the metal, so its binding includes that, and its first barriers aren't those of the whole molecule. Whether a search finds such a form is partly chance, and can make similar precursors' binding differ by over 2 eV. The precursor's carbon has no sink in the model's main runs, so any that stays shuts the face, and limits the growth by assumption. A lack of deposition by the precursor alone, or a window's upper end, is therefore no sign that it's stable. In the other limit, if its carbon can also become graphite with no barrier, which may be too easy, the precursor alone first goes on depositing at 325 °C in rev-vdW-DF2. Only bare C atoms and chains become graphite, so any other fragments can jam the face, and delay that by over 100 K. Near or below the simulated amounts of Cu* and CH3*, DFT's layers rebuild the face or react, so their saturation is unsure, and a real face may go on reacting."}, {"member": "Cu(acac)2", "note": "No temperature can be given in rev-vdW-DF2, r²SCAN+rVV10, optB88-vdW and RPBE. As the precursor lands, a ligand already lets go of much of its hold on the metal, so its binding includes that, and its first barriers aren't those of the whole molecule. Whether a search finds such a form is partly chance, and can make similar precursors' binding differ by over 2 eV. The precursor's carbon has no sink in the model's main runs, so any that stays shuts the face, and limits the growth by assumption. A lack of deposition by the precursor alone, or a window's upper end, is therefore no sign that it's stable. In the other limit, if its carbon can also become graphite with no barrier, which may be too easy, the precursor alone still stops up to 650 °C in rev-vdW-DF2. Other residues, or fragments that don't reach bare C, can still shut the face, so that is no sign of stability either. Near or below the simulated amounts of O*, DFT's layers rebuild the face or react, so their saturation is unsure, and a real face may go on reacting."}, {"member": "Cu(dmap)2", "note": "No temperature can be given in rev-vdW-DF2, r²SCAN+rVV10, optB88-vdW and RPBE. As the precursor lands, a ligand already lets go of much of its hold on the metal, so its binding includes that, and its first barriers aren't those of the whole molecule. Whether a search finds such a form is partly chance, and can make similar precursors' binding differ by over 2 eV. The precursor's carbon has no sink in the model's main runs, so any that stays shuts the face, and limits the growth by assumption. A lack of deposition by the precursor alone, or a window's upper end, is therefore no sign that it's stable. In the other limit, if its carbon can also become graphite with no barrier, which may be too easy, the precursor alone still stops up to 650 °C in rev-vdW-DF2. Other residues, or fragments that don't reach bare C, can still shut the face, so that is no sign of stability either. Near or below the simulated amounts of Cu*, dmap* and O*, DFT's layers rebuild the face or react, so their saturation is unsure, and a real face may go on reacting."}, {"member": "Cu(hfac)(cod)", "note": "No temperature can be given in rev-vdW-DF2, r²SCAN+rVV10, optB88-vdW and RPBE. As the precursor lands, a ligand already lets go of much of its hold on the metal, so its binding includes that, and its first barriers aren't those of the whole molecule. Whether a search finds such a form is partly chance, and can make similar precursors' binding differ by over 2 eV. The precursor's carbon has no sink in the model's main runs, so any that stays shuts the face, and limits the growth by assumption. A lack of deposition by the precursor alone, or a window's upper end, is therefore no sign that it's stable. In the other limit, if its carbon can also become graphite with no barrier, which may be too easy, the precursor alone still stops up to 650 °C in rev-vdW-DF2. Other residues, or fragments that don't reach bare C, can still shut the face, so that is no sign of stability either. Near or below the simulated amounts of F*, DFT's layers rebuild the face or react, so their saturation is unsure, and a real face may go on reacting."}, {"member": "Cu(hfac)(vtms)", "note": "No temperature can be given in rev-vdW-DF2, r²SCAN+rVV10, optB88-vdW and RPBE. The precursor's carbon has no sink in the model's main runs, so any that stays shuts the face, and limits the growth by assumption. A lack of deposition by the precursor alone, or a window's upper end, is therefore no sign that it's stable. In the other limit, if its carbon can also become graphite with no barrier, which may be too easy, the precursor alone still stops up to 650 °C in rev-vdW-DF2. Other residues, or fragments that don't reach bare C, can still shut the face, so that is no sign of stability either. Near or below the simulated amounts of F*, DFT's layers rebuild the face or react, so their saturation is unsure, and a real face may go on reacting."}, {"member": "Cu(hfac)2", "note": "No temperature can be given in rev-vdW-DF2, r²SCAN+rVV10, optB88-vdW and RPBE. As the precursor lands, a ligand already lets go of much of its hold on the metal, so its binding includes that, and its first barriers aren't those of the whole molecule. Whether a search finds such a form is partly chance, and can make similar precursors' binding differ by over 2 eV. The precursor's carbon has no sink in the model's main runs, so any that stays shuts the face, and limits the growth by assumption. A lack of deposition by the precursor alone, or a window's upper end, is therefore no sign that it's stable. In the other limit, if its carbon can also become graphite with no barrier, which may be too easy, the precursor alone still stops up to 650 °C in rev-vdW-DF2. Other residues, or fragments that don't reach bare C, can still shut the face, so that is no sign of stability either. Near or below the simulated amounts of F* and O*, DFT's layers rebuild the face or react, so their saturation is unsure, and a real face may go on reacting."}, {"member": "[Cu(Me-amd)]2", "note": "No temperature can be given in RPBE. With shared crowding, none. Any metal from the precursor by itself grows at this compound face's rates, though it would soon cover the face, so such growth may be false. As the precursor lands, a ligand already lets go of much of its hold on the metal, so its binding includes that, and its first barriers aren't those of the whole molecule. Whether a search finds such a form is partly chance, and can make similar precursors' binding differ by over 2 eV. The precursor's carbon has no sink in the model's main runs, so any that stays shuts the face, and limits the growth by assumption. A lack of deposition by the precursor alone, or a window's upper end, is therefore no sign that it's stable. In the other limit, if its carbon can also become graphite with no barrier, which may be too easy, the precursor alone first goes on depositing at 625 °C in rev-vdW-DF2. Only bare C atoms and chains become graphite, so any other fragments can jam the face, and delay that by over 100 K. Near or below the simulated amounts of Cu* and N*, DFT's layers rebuild the face or react, so their saturation is unsure, and a real face may go on reacting.", "rev-vdW-DF2": 848.0, "r²SCAN+rVV10": 923.0, "optB88-vdW": 873.0}, {"member": "[Cu(iPr-amd)]2", "note": "No temperature can be given in rev-vdW-DF2, r²SCAN+rVV10, optB88-vdW and RPBE. As the precursor lands, a ligand already lets go of much of its hold on the metal, so its binding includes that, and its first barriers aren't those of the whole molecule. Whether a search finds such a form is partly chance, and can make similar precursors' binding differ by over 2 eV. The precursor's carbon has no sink in the model's main runs, so any that stays shuts the face, and limits the growth by assumption. A lack of deposition by the precursor alone, or a window's upper end, is therefore no sign that it's stable. In the other limit, if its carbon can also become graphite with no barrier, which may be too easy, the precursor alone still stops up to 650 °C in rev-vdW-DF2. Other residues, or fragments that don't reach bare C, can still shut the face, so that is no sign of stability either. Near or below the simulated amounts of N*, DFT's layers rebuild the face or react, so their saturation is unsure, and a real face may go on reacting."}, {"member": "[CuCl]3", "note": "None up to 923 K in RPBE. For this halide the functionals may err downhill. rev-vdW-DF2's enthalpy of 1/4 [CuCl]4(g) → Cu(s) + 1/2 Cl2(g) at 25 °C is 0.72 eV, 28% under ωB97M-V's 1.00 (which uses the metal's measured sublimation), and optB88-vdW's is near it. So their growth, above all by the precursor alone, may be false or begin too cold. Any metal from the precursor by itself grows at this compound face's rates, though it would soon cover the face, so such growth may be false. In rev-vdW-DF2 CuCl's dose is over 10,000 times its vapour pressure at 50 °C, so it would probably just condense there. The model doesn't let it, so any growth there may be false. Near or below the simulated amounts of Cu* and Cl*, DFT's layers rebuild the face or react, so their saturation is unsure, and a real face may go on reacting.", "rev-vdW-DF2": 748.0, "r²SCAN+rVV10": 798.0, "optB88-vdW": 798.0}, {"member": "[CuI]3", "note": "For this halide the functionals may err downhill. rev-vdW-DF2's enthalpy of 1/4 [CuI]4(g) → Cu(s) + 1/2 I2(g) at 25 °C is 0.16 eV, 62% under ωB97M-V's 0.42 (which uses the metal's measured sublimation), and optB88-vdW's is near it. So their growth, above all by the precursor alone, may be false or begin too cold. Any metal from the precursor by itself grows at this compound face's rates, though it would soon cover the face, so such growth may be false. In rev-vdW-DF2 CuI's dose is over 10,000 times its vapour pressure at 50 to 175 °C, so it would probably just condense there. The model doesn't let it, so any growth there may be false. Near or below the simulated amounts of Cu*, DFT's layers rebuild the face or react, so their saturation is unsure, and a real face may go on reacting.", "rev-vdW-DF2": 398.0, "r²SCAN+rVV10": 498.0, "optB88-vdW": 398.0, "RPBE": 498.0}], "agreement": {"margin": 25.0, "all methods but RPBE": {"on_each_member's_sign": {"agree": 3, "disagree": 0}, "on_each_pair's_order": {"agree": 3, "disagree": 0}}, "all methods": {"on_each_member's_sign": {"agree": 3, "disagree": 0}, "on_each_pair's_order": {"agree": 3, "disagree": 0}}, "r²SCAN+rVV10 against rev-vdW-DF2": {"on_each_member's_sign": {"agree": 3, "disagree": 0}, "on_each_pair's_order": {"agree": 3, "disagree": 0}, "mean_difference": 75.0, "mean_absolute_difference_as_percent_of_the_mean_size": 11.3, "mean_absolute_difference_in_changes_between_members_as_percent_of_their_mean_size": 11.1}, "optB88-vdW against rev-vdW-DF2": {"on_each_member's_sign": {"agree": 3, "disagree": 0}, "on_each_pair's_order": {"agree": 3, "disagree": 0}, "mean_difference": 25.0, "mean_absolute_difference_as_percent_of_the_mean_size": 3.8, "mean_absolute_difference_in_changes_between_members_as_percent_of_their_mean_size": 11.1}}}, {"quantity": "the lowest temperature at which one dose of the precursor by itself leaves a C atom a nm² in broken ligands, in K", "methods_and_checks": ["Our own mean-field simulations of thermal ALD on one face of the film, every 25 °C from 50 to 650 °C, with rate constants from plane-wave DFT: rev-vdW-DF2's structures and vibrations, and each functional's single points. Doses are 10 Pa of the precursor for 2 s and 100 Pa of each co-reactant for 10 s. optB88-vdW is close kin to rev-vdW-DF2, and RPBE has no dispersion, which can give a molecule a false barrier to landing. The model has only the film's own surface and buries free carbon only where a quantity says so, so it can miss the decomposition that ends a real window. It assumes that by-products never return, so that an uphill cycle can run, that a dose of Si or B limits itself, and that just one layer of a compound film can react in a cycle, and mixes freely. It also assumes that H and a co-reactant's own species don't crowd the precursor's, though in DFT's layers they do. Many windows rest on that, so a note gives rev-vdW-DF2's value with shared crowding where it differs. Each cycle has its own list of steps, whose choice can change a carbon-bearing precursor's growth hundreds of times, and decide whether there is any. A full layer can jam, since a step's products need their whole size in it, which can give a false lack of growth. Growth can be very sensitive to those sizes: making one residue 7% smaller cut one cycle's a hundredfold, and giving fragments that differ only in H their own sizes, in place of one, moved some onsets by over 200 K, in several functionals alike. Growth counts as the film's where it's near its composition, the precursor doesn't go on depositing with its residues, and no one foreign solid stays favoured, with over one atom a nm² of its foreign elements on the face, through all the doses (in unlimited growth, the precursor's) of the last cycle, or of most of the last ones where they swing. One usually is after some dose, so a real film may be impure. Growth doesn't count as self-limited where a longer dose of the precursor, or of a co-reactant with Al or Zn, was found to raise the deposit steeply, to several layers. All four functionals put every checked deposition from a halide, a carbonyl or RuO4 too far uphill, by about half of its enthalpy's mean size, so a lack of growth, or etching, may be false even where they agree. This model missed our pass mark against published processes (70% of each outcome right, and temperatures within 50 K, better than guessing their median and 75% in order). So did an earlier version, whose cases guided its changes. It ran at its own doses, on flat faces, and is fitted to no case, but wasn't built blind to any. Growth counted, self-limited or not, at any temperature that the paper tried, unless one foreign solid stayed favoured. The figures are rev-vdW-DF2's. Its new cases are too few for a pass. Of 6 processes that grew the metal, it grew it in 3, but all of those are just old cases with one more dose. In 6 that grew an oxide or a nitride, it grew no metal, but nothing else either. For 7 precursors, its temperatures of decomposition were a mean 219 K from the published ones (42% of the absolute temperature; +162 K with its sign), or 120 K (23%; +40 K) if their carbon can become graphite, against 85 K for guessing their median. Many of the published ones are only upper bounds, and one is disputed. On the old cases, which are no test of the changes, it grew the metal in 19 of the 24 that did (RPBE in 4, and rev-vdW-DF2 in 2 if every adsorbate crowds every other), and wrongly in 3 of the 11 that didn't. It was off by 78 K (16%; +58 K) in 18 lowest reported temperatures of growth, against 47 K for guessing, and by 267 K (50%; +255 K) in 8 of decomposition, or 126 K (24%; +37 K) with graphite, against 86 K. Temperatures outside 50 to 650 °C count as those ends, and without graphite 9 of the 15 precursors didn't decompose below 650 °C. Most of the processes that grew the metal burn the ligands of Ru, Rh or Ir, and none confirms the model's growth from a chloride, or of a silicide or an aluminide. The model also missed our pass mark on published processes for Co, Cu, Ni, Pt, W and four nitrides, with no silicide or aluminide among them. They were listed beforehand, but the model was then changed after runs on closely related cycles, and a few weren't calculated. In rev-vdW-DF2 it grew the metal in 13 of 15 that did (7 if every adsorbate crowds every other, and 4 in RPBE), though two of those were only a Cu precursor's own decomposition. The count stayed at 13 until more of nitrogen's steps were added, which made it 14, but that came after these results had been seen, so the gain is no test. It grew the metal in just 2 of 12 more that had been set aside as poorer tests. It grew a conducting nitride in 2 of 10 that did, and only from 450 °C. Of 28 that gave an oxide, another nitride or nothing, it wrongly grew the conductor in 11 (4 with that crowding), and nothing in 14. With O₂ or O₃ as the only co-reactant, all 12 processes of Co, Cu, Ni and W really gave oxides, but it gave the metal in 7. It was off by a mean 122 K (23% of the absolute temperature; +89 K with its sign) in 11 lowest reported temperatures of growth, most of all on the nitrides, against 79 K for guessing their median. In 11 temperatures of decomposition, many only bounds and none on Cu or Ni, it was off by 264 K (51%; +264 K), or 135 K (26%; +84 K) with graphite, against 66 K. Those figures count as 650 °C the 2 that didn't grow below that, and the 7 that didn't decompose (1 with graphite)."], "members": [{"member": "Cu(P(CH3)3)(acac)", "note": "Perhaps lower in rev-vdW-DF2, r²SCAN+rVV10, optB88-vdW and RPBE. As the precursor lands, a ligand already lets go of much of its hold on the metal, so its binding includes that, and its first barriers aren't those of the whole molecule. Whether a search finds such a form is partly chance, and can make similar precursors' binding differ by over 2 eV. The precursor's carbon has no sink in the model's main runs, so any that stays shuts the face, and limits the growth by assumption. A lack of deposition by the precursor alone, or a window's upper end, is therefore no sign that it's stable. In the other limit, if its carbon can also become graphite with no barrier, which may be too easy, the precursor alone still stops up to 650 °C in rev-vdW-DF2. Other residues, or fragments that don't reach bare C, can still shut the face, so that is no sign of stability either. Near or below the simulated amounts of Cu* and O*, DFT's layers rebuild the face or react, so their saturation is unsure, and a real face may go on reacting.", "rev-vdW-DF2": 323.0, "r²SCAN+rVV10": 323.0, "optB88-vdW": 323.0, "RPBE": 323.0}, {"member": "Cu(P(CH3)3)Cp", "note": "As the precursor lands, a ligand already lets go of much of its hold on the metal, so its binding includes that, and its first barriers aren't those of the whole molecule. Whether a search finds such a form is partly chance, and can make similar precursors' binding differ by over 2 eV. The precursor's carbon has no sink in the model's main runs, so any that stays shuts the face, and limits the growth by assumption. A lack of deposition by the precursor alone, or a window's upper end, is therefore no sign that it's stable. In the other limit, if its carbon can also become graphite with no barrier, which may be too easy, the precursor alone first goes on depositing at 325 °C in rev-vdW-DF2. Only bare C atoms and chains become graphite, so any other fragments can jam the face, and delay that by over 100 K. Near or below the simulated amounts of Cu* and CH3*, DFT's layers rebuild the face or react, so their saturation is unsure, and a real face may go on reacting.", "rev-vdW-DF2": 448.0, "r²SCAN+rVV10": 398.0, "optB88-vdW": 448.0, "RPBE": 523.0}, {"member": "Cu(acac)2", "note": "Perhaps lower in rev-vdW-DF2, r²SCAN+rVV10, optB88-vdW and RPBE. As the precursor lands, a ligand already lets go of much of its hold on the metal, so its binding includes that, and its first barriers aren't those of the whole molecule. Whether a search finds such a form is partly chance, and can make similar precursors' binding differ by over 2 eV. The precursor's carbon has no sink in the model's main runs, so any that stays shuts the face, and limits the growth by assumption. A lack of deposition by the precursor alone, or a window's upper end, is therefore no sign that it's stable. In the other limit, if its carbon can also become graphite with no barrier, which may be too easy, the precursor alone still stops up to 650 °C in rev-vdW-DF2. Other residues, or fragments that don't reach bare C, can still shut the face, so that is no sign of stability either. Near or below the simulated amounts of O*, DFT's layers rebuild the face or react, so their saturation is unsure, and a real face may go on reacting.", "rev-vdW-DF2": 323.0, "r²SCAN+rVV10": 323.0, "optB88-vdW": 323.0, "RPBE": 323.0}, {"member": "Cu(dmap)2", "note": "Perhaps lower in RPBE. With shared crowding, 398 K. As the precursor lands, a ligand already lets go of much of its hold on the metal, so its binding includes that, and its first barriers aren't those of the whole molecule. Whether a search finds such a form is partly chance, and can make similar precursors' binding differ by over 2 eV. The precursor's carbon has no sink in the model's main runs, so any that stays shuts the face, and limits the growth by assumption. A lack of deposition by the precursor alone, or a window's upper end, is therefore no sign that it's stable. In the other limit, if its carbon can also become graphite with no barrier, which may be too easy, the precursor alone still stops up to 650 °C in rev-vdW-DF2. Other residues, or fragments that don't reach bare C, can still shut the face, so that is no sign of stability either. Near or below the simulated amounts of Cu*, dmap* and O*, DFT's layers rebuild the face or react, so their saturation is unsure, and a real face may go on reacting.", "rev-vdW-DF2": 423.0, "r²SCAN+rVV10": 423.0, "optB88-vdW": 448.0, "RPBE": 323.0}, {"member": "Cu(hfac)(cod)", "note": "Perhaps lower in rev-vdW-DF2, r²SCAN+rVV10, optB88-vdW and RPBE. As the precursor lands, a ligand already lets go of much of its hold on the metal, so its binding includes that, and its first barriers aren't those of the whole molecule. Whether a search finds such a form is partly chance, and can make similar precursors' binding differ by over 2 eV. The precursor's carbon has no sink in the model's main runs, so any that stays shuts the face, and limits the growth by assumption. A lack of deposition by the precursor alone, or a window's upper end, is therefore no sign that it's stable. In the other limit, if its carbon can also become graphite with no barrier, which may be too easy, the precursor alone still stops up to 650 °C in rev-vdW-DF2. Other residues, or fragments that don't reach bare C, can still shut the face, so that is no sign of stability either. Near or below the simulated amounts of F*, DFT's layers rebuild the face or react, so their saturation is unsure, and a real face may go on reacting.", "rev-vdW-DF2": 323.0, "r²SCAN+rVV10": 323.0, "optB88-vdW": 323.0, "RPBE": 323.0}, {"member": "Cu(hfac)(vtms)", "note": "Perhaps lower in rev-vdW-DF2, r²SCAN+rVV10, optB88-vdW and RPBE. The precursor's carbon has no sink in the model's main runs, so any that stays shuts the face, and limits the growth by assumption. A lack of deposition by the precursor alone, or a window's upper end, is therefore no sign that it's stable. In the other limit, if its carbon can also become graphite with no barrier, which may be too easy, the precursor alone still stops up to 650 °C in rev-vdW-DF2. Other residues, or fragments that don't reach bare C, can still shut the face, so that is no sign of stability either. Near or below the simulated amounts of F*, DFT's layers rebuild the face or react, so their saturation is unsure, and a real face may go on reacting.", "rev-vdW-DF2": 323.0, "r²SCAN+rVV10": 323.0, "optB88-vdW": 323.0, "RPBE": 323.0}, {"member": "Cu(hfac)2", "note": "Perhaps lower in rev-vdW-DF2, r²SCAN+rVV10, optB88-vdW and RPBE. As the precursor lands, a ligand already lets go of much of its hold on the metal, so its binding includes that, and its first barriers aren't those of the whole molecule. Whether a search finds such a form is partly chance, and can make similar precursors' binding differ by over 2 eV. The precursor's carbon has no sink in the model's main runs, so any that stays shuts the face, and limits the growth by assumption. A lack of deposition by the precursor alone, or a window's upper end, is therefore no sign that it's stable. In the other limit, if its carbon can also become graphite with no barrier, which may be too easy, the precursor alone still stops up to 650 °C in rev-vdW-DF2. Other residues, or fragments that don't reach bare C, can still shut the face, so that is no sign of stability either. Near or below the simulated amounts of F* and O*, DFT's layers rebuild the face or react, so their saturation is unsure, and a real face may go on reacting.", "rev-vdW-DF2": 323.0, "r²SCAN+rVV10": 323.0, "optB88-vdW": 323.0, "RPBE": 323.0}, {"member": "[Cu(Me-amd)]2", "note": "Perhaps lower in rev-vdW-DF2, r²SCAN+rVV10, optB88-vdW and RPBE. Any metal from the precursor by itself grows at this compound face's rates, though it would soon cover the face, so such growth may be false. As the precursor lands, a ligand already lets go of much of its hold on the metal, so its binding includes that, and its first barriers aren't those of the whole molecule. Whether a search finds such a form is partly chance, and can make similar precursors' binding differ by over 2 eV. The precursor's carbon has no sink in the model's main runs, so any that stays shuts the face, and limits the growth by assumption. A lack of deposition by the precursor alone, or a window's upper end, is therefore no sign that it's stable. In the other limit, if its carbon can also become graphite with no barrier, which may be too easy, the precursor alone first goes on depositing at 625 °C in rev-vdW-DF2. Only bare C atoms and chains become graphite, so any other fragments can jam the face, and delay that by over 100 K. Near or below the simulated amounts of Cu* and N*, DFT's layers rebuild the face or react, so their saturation is unsure, and a real face may go on reacting.", "rev-vdW-DF2": 323.0, "r²SCAN+rVV10": 323.0, "optB88-vdW": 323.0, "RPBE": 323.0}, {"member": "[Cu(iPr-amd)]2", "note": "Perhaps lower in rev-vdW-DF2, r²SCAN+rVV10, optB88-vdW and RPBE. As the precursor lands, a ligand already lets go of much of its hold on the metal, so its binding includes that, and its first barriers aren't those of the whole molecule. Whether a search finds such a form is partly chance, and can make similar precursors' binding differ by over 2 eV. The precursor's carbon has no sink in the model's main runs, so any that stays shuts the face, and limits the growth by assumption. A lack of deposition by the precursor alone, or a window's upper end, is therefore no sign that it's stable. In the other limit, if its carbon can also become graphite with no barrier, which may be too easy, the precursor alone still stops up to 650 °C in rev-vdW-DF2. Other residues, or fragments that don't reach bare C, can still shut the face, so that is no sign of stability either. Near or below the simulated amounts of N*, DFT's layers rebuild the face or react, so their saturation is unsure, and a real face may go on reacting.", "rev-vdW-DF2": 323.0, "r²SCAN+rVV10": 323.0, "optB88-vdW": 323.0, "RPBE": 323.0}], "agreement": {"margin": 25.0, "all methods but RPBE": {"on_each_member's_sign": {"agree": 9, "disagree": 0}, "on_each_pair's_order": {"agree": 14, "disagree": 0, "too_close_to_tell": 22}}, "all methods": {"on_each_member's_sign": {"agree": 9, "disagree": 0}, "on_each_pair's_order": {"agree": 7, "disagree": 0, "too_close_to_tell": 29}}, "r²SCAN+rVV10 against rev-vdW-DF2": {"on_each_member's_sign": {"agree": 9, "disagree": 0}, "on_each_pair's_order": {"agree": 14, "disagree": 0, "too_close_to_tell": 22}, "mean_difference": -5.56, "mean_absolute_difference_as_percent_of_the_mean_size": 1.6, "mean_absolute_difference_in_changes_between_members_as_percent_of_their_mean_size": 25.0}, "optB88-vdW against rev-vdW-DF2": {"on_each_member's_sign": {"agree": 9, "disagree": 0}, "on_each_pair's_order": {"agree": 14, "disagree": 0, "too_close_to_tell": 22}, "mean_difference": 2.78, "mean_absolute_difference_as_percent_of_the_mean_size": 0.8, "mean_absolute_difference_in_changes_between_members_as_percent_of_their_mean_size": 12.5}, "RPBE against rev-vdW-DF2": {"on_each_member's_sign": {"agree": 9, "disagree": 0}, "on_each_pair's_order": {"agree": 7, "disagree": 0, "too_close_to_tell": 29}, "mean_difference": -2.78, "mean_absolute_difference_as_percent_of_the_mean_size": 5.6, "mean_absolute_difference_in_changes_between_members_as_percent_of_their_mean_size": 87.5}}}, {"quantity": "the lowest temperature at which the precursor by itself goes on depositing if its carbon can also become graphite with no barrier, in K", "methods_and_checks": ["Our own mean-field simulations of thermal ALD on one face of the film, every 25 °C from 50 to 650 °C, with rate constants from plane-wave DFT: rev-vdW-DF2's structures and vibrations, and each functional's single points. Doses are 10 Pa of the precursor for 2 s and 100 Pa of each co-reactant for 10 s. optB88-vdW is close kin to rev-vdW-DF2, and RPBE has no dispersion, which can give a molecule a false barrier to landing. The model has only the film's own surface and buries free carbon only where a quantity says so, so it can miss the decomposition that ends a real window. It assumes that by-products never return, so that an uphill cycle can run, that a dose of Si or B limits itself, and that just one layer of a compound film can react in a cycle, and mixes freely. It also assumes that H and a co-reactant's own species don't crowd the precursor's, though in DFT's layers they do. Many windows rest on that, so a note gives rev-vdW-DF2's value with shared crowding where it differs. Each cycle has its own list of steps, whose choice can change a carbon-bearing precursor's growth hundreds of times, and decide whether there is any. A full layer can jam, since a step's products need their whole size in it, which can give a false lack of growth. Growth can be very sensitive to those sizes: making one residue 7% smaller cut one cycle's a hundredfold, and giving fragments that differ only in H their own sizes, in place of one, moved some onsets by over 200 K, in several functionals alike. Growth counts as the film's where it's near its composition, the precursor doesn't go on depositing with its residues, and no one foreign solid stays favoured, with over one atom a nm² of its foreign elements on the face, through all the doses (in unlimited growth, the precursor's) of the last cycle, or of most of the last ones where they swing. One usually is after some dose, so a real film may be impure. Growth doesn't count as self-limited where a longer dose of the precursor, or of a co-reactant with Al or Zn, was found to raise the deposit steeply, to several layers. All four functionals put every checked deposition from a halide, a carbonyl or RuO4 too far uphill, by about half of its enthalpy's mean size, so a lack of growth, or etching, may be false even where they agree. This model missed our pass mark against published processes (70% of each outcome right, and temperatures within 50 K, better than guessing their median and 75% in order). So did an earlier version, whose cases guided its changes. It ran at its own doses, on flat faces, and is fitted to no case, but wasn't built blind to any. Growth counted, self-limited or not, at any temperature that the paper tried, unless one foreign solid stayed favoured. The figures are rev-vdW-DF2's. Its new cases are too few for a pass. Of 6 processes that grew the metal, it grew it in 3, but all of those are just old cases with one more dose. In 6 that grew an oxide or a nitride, it grew no metal, but nothing else either. For 7 precursors, its temperatures of decomposition were a mean 219 K from the published ones (42% of the absolute temperature; +162 K with its sign), or 120 K (23%; +40 K) if their carbon can become graphite, against 85 K for guessing their median. Many of the published ones are only upper bounds, and one is disputed. On the old cases, which are no test of the changes, it grew the metal in 19 of the 24 that did (RPBE in 4, and rev-vdW-DF2 in 2 if every adsorbate crowds every other), and wrongly in 3 of the 11 that didn't. It was off by 78 K (16%; +58 K) in 18 lowest reported temperatures of growth, against 47 K for guessing, and by 267 K (50%; +255 K) in 8 of decomposition, or 126 K (24%; +37 K) with graphite, against 86 K. Temperatures outside 50 to 650 °C count as those ends, and without graphite 9 of the 15 precursors didn't decompose below 650 °C. Most of the processes that grew the metal burn the ligands of Ru, Rh or Ir, and none confirms the model's growth from a chloride, or of a silicide or an aluminide. The model also missed our pass mark on published processes for Co, Cu, Ni, Pt, W and four nitrides, with no silicide or aluminide among them. They were listed beforehand, but the model was then changed after runs on closely related cycles, and a few weren't calculated. In rev-vdW-DF2 it grew the metal in 13 of 15 that did (7 if every adsorbate crowds every other, and 4 in RPBE), though two of those were only a Cu precursor's own decomposition. The count stayed at 13 until more of nitrogen's steps were added, which made it 14, but that came after these results had been seen, so the gain is no test. It grew the metal in just 2 of 12 more that had been set aside as poorer tests. It grew a conducting nitride in 2 of 10 that did, and only from 450 °C. Of 28 that gave an oxide, another nitride or nothing, it wrongly grew the conductor in 11 (4 with that crowding), and nothing in 14. With O₂ or O₃ as the only co-reactant, all 12 processes of Co, Cu, Ni and W really gave oxides, but it gave the metal in 7. It was off by a mean 122 K (23% of the absolute temperature; +89 K with its sign) in 11 lowest reported temperatures of growth, most of all on the nitrides, against 79 K for guessing their median. In 11 temperatures of decomposition, many only bounds and none on Cu or Ni, it was off by 264 K (51%; +264 K), or 135 K (26%; +84 K) with graphite, against 66 K. Those figures count as 650 °C the 2 that didn't grow below that, and the 7 that didn't decompose (1 with graphite)."], "members": [{"member": "Cu(P(CH3)3)(acac)", "note": "No temperature can be given in rev-vdW-DF2, r²SCAN+rVV10, optB88-vdW and RPBE. As the precursor lands, a ligand already lets go of much of its hold on the metal, so its binding includes that, and its first barriers aren't those of the whole molecule. Whether a search finds such a form is partly chance, and can make similar precursors' binding differ by over 2 eV. The precursor's carbon has no sink in the model's main runs, so any that stays shuts the face, and limits the growth by assumption. A lack of deposition by the precursor alone, or a window's upper end, is therefore no sign that it's stable. In the other limit, if its carbon can also become graphite with no barrier, which may be too easy, the precursor alone still stops up to 650 °C in rev-vdW-DF2. Other residues, or fragments that don't reach bare C, can still shut the face, so that is no sign of stability either. Near or below the simulated amounts of Cu* and O*, DFT's layers rebuild the face or react, so their saturation is unsure, and a real face may go on reacting."}, {"member": "Cu(P(CH3)3)Cp", "note": "With shared crowding, 573 K. As the precursor lands, a ligand already lets go of much of its hold on the metal, so its binding includes that, and its first barriers aren't those of the whole molecule. Whether a search finds such a form is partly chance, and can make similar precursors' binding differ by over 2 eV. The precursor's carbon has no sink in the model's main runs, so any that stays shuts the face, and limits the growth by assumption. A lack of deposition by the precursor alone, or a window's upper end, is therefore no sign that it's stable. In the other limit, if its carbon can also become graphite with no barrier, which may be too easy, the precursor alone first goes on depositing at 325 °C in rev-vdW-DF2. Only bare C atoms and chains become graphite, so any other fragments can jam the face, and delay that by over 100 K. Near or below the simulated amounts of Cu* and CH3*, DFT's layers rebuild the face or react, so their saturation is unsure, and a real face may go on reacting.", "rev-vdW-DF2": 598.0, "r²SCAN+rVV10": 623.0, "optB88-vdW": 598.0, "RPBE": 673.0}, {"member": "Cu(acac)2", "note": "No temperature can be given in rev-vdW-DF2, r²SCAN+rVV10, optB88-vdW and RPBE. As the precursor lands, a ligand already lets go of much of its hold on the metal, so its binding includes that, and its first barriers aren't those of the whole molecule. Whether a search finds such a form is partly chance, and can make similar precursors' binding differ by over 2 eV. The precursor's carbon has no sink in the model's main runs, so any that stays shuts the face, and limits the growth by assumption. A lack of deposition by the precursor alone, or a window's upper end, is therefore no sign that it's stable. In the other limit, if its carbon can also become graphite with no barrier, which may be too easy, the precursor alone still stops up to 650 °C in rev-vdW-DF2. Other residues, or fragments that don't reach bare C, can still shut the face, so that is no sign of stability either. Near or below the simulated amounts of O*, DFT's layers rebuild the face or react, so their saturation is unsure, and a real face may go on reacting."}, {"member": "Cu(dmap)2", "note": "No temperature can be given in rev-vdW-DF2, r²SCAN+rVV10, optB88-vdW and RPBE. As the precursor lands, a ligand already lets go of much of its hold on the metal, so its binding includes that, and its first barriers aren't those of the whole molecule. Whether a search finds such a form is partly chance, and can make similar precursors' binding differ by over 2 eV. The precursor's carbon has no sink in the model's main runs, so any that stays shuts the face, and limits the growth by assumption. A lack of deposition by the precursor alone, or a window's upper end, is therefore no sign that it's stable. In the other limit, if its carbon can also become graphite with no barrier, which may be too easy, the precursor alone still stops up to 650 °C in rev-vdW-DF2. Other residues, or fragments that don't reach bare C, can still shut the face, so that is no sign of stability either. Near or below the simulated amounts of Cu*, dmap* and O*, DFT's layers rebuild the face or react, so their saturation is unsure, and a real face may go on reacting."}, {"member": "Cu(hfac)(cod)", "note": "No temperature can be given in rev-vdW-DF2, r²SCAN+rVV10, optB88-vdW and RPBE. As the precursor lands, a ligand already lets go of much of its hold on the metal, so its binding includes that, and its first barriers aren't those of the whole molecule. Whether a search finds such a form is partly chance, and can make similar precursors' binding differ by over 2 eV. The precursor's carbon has no sink in the model's main runs, so any that stays shuts the face, and limits the growth by assumption. A lack of deposition by the precursor alone, or a window's upper end, is therefore no sign that it's stable. In the other limit, if its carbon can also become graphite with no barrier, which may be too easy, the precursor alone still stops up to 650 °C in rev-vdW-DF2. Other residues, or fragments that don't reach bare C, can still shut the face, so that is no sign of stability either. Near or below the simulated amounts of F*, DFT's layers rebuild the face or react, so their saturation is unsure, and a real face may go on reacting."}, {"member": "Cu(hfac)(vtms)", "note": "No temperature can be given in rev-vdW-DF2, r²SCAN+rVV10, optB88-vdW and RPBE. The precursor's carbon has no sink in the model's main runs, so any that stays shuts the face, and limits the growth by assumption. A lack of deposition by the precursor alone, or a window's upper end, is therefore no sign that it's stable. In the other limit, if its carbon can also become graphite with no barrier, which may be too easy, the precursor alone still stops up to 650 °C in rev-vdW-DF2. Other residues, or fragments that don't reach bare C, can still shut the face, so that is no sign of stability either. Near or below the simulated amounts of F*, DFT's layers rebuild the face or react, so their saturation is unsure, and a real face may go on reacting."}, {"member": "Cu(hfac)2", "note": "No temperature can be given in rev-vdW-DF2, r²SCAN+rVV10, optB88-vdW and RPBE. As the precursor lands, a ligand already lets go of much of its hold on the metal, so its binding includes that, and its first barriers aren't those of the whole molecule. Whether a search finds such a form is partly chance, and can make similar precursors' binding differ by over 2 eV. The precursor's carbon has no sink in the model's main runs, so any that stays shuts the face, and limits the growth by assumption. A lack of deposition by the precursor alone, or a window's upper end, is therefore no sign that it's stable. In the other limit, if its carbon can also become graphite with no barrier, which may be too easy, the precursor alone still stops up to 650 °C in rev-vdW-DF2. Other residues, or fragments that don't reach bare C, can still shut the face, so that is no sign of stability either. Near or below the simulated amounts of F* and O*, DFT's layers rebuild the face or react, so their saturation is unsure, and a real face may go on reacting."}, {"member": "[Cu(Me-amd)]2", "note": "No temperature can be given in r²SCAN+rVV10, optB88-vdW and RPBE. With shared crowding, none. Any metal from the precursor by itself grows at this compound face's rates, though it would soon cover the face, so such growth may be false. As the precursor lands, a ligand already lets go of much of its hold on the metal, so its binding includes that, and its first barriers aren't those of the whole molecule. Whether a search finds such a form is partly chance, and can make similar precursors' binding differ by over 2 eV. The precursor's carbon has no sink in the model's main runs, so any that stays shuts the face, and limits the growth by assumption. A lack of deposition by the precursor alone, or a window's upper end, is therefore no sign that it's stable. In the other limit, if its carbon can also become graphite with no barrier, which may be too easy, the precursor alone first goes on depositing at 625 °C in rev-vdW-DF2. Only bare C atoms and chains become graphite, so any other fragments can jam the face, and delay that by over 100 K. Near or below the simulated amounts of Cu* and N*, DFT's layers rebuild the face or react, so their saturation is unsure, and a real face may go on reacting.", "rev-vdW-DF2": 898.0}, {"member": "[Cu(iPr-amd)]2", "note": "No temperature can be given in rev-vdW-DF2, r²SCAN+rVV10, optB88-vdW and RPBE. As the precursor lands, a ligand already lets go of much of its hold on the metal, so its binding includes that, and its first barriers aren't those of the whole molecule. Whether a search finds such a form is partly chance, and can make similar precursors' binding differ by over 2 eV. The precursor's carbon has no sink in the model's main runs, so any that stays shuts the face, and limits the growth by assumption. A lack of deposition by the precursor alone, or a window's upper end, is therefore no sign that it's stable. In the other limit, if its carbon can also become graphite with no barrier, which may be too easy, the precursor alone still stops up to 650 °C in rev-vdW-DF2. Other residues, or fragments that don't reach bare C, can still shut the face, so that is no sign of stability either. Near or below the simulated amounts of N*, DFT's layers rebuild the face or react, so their saturation is unsure, and a real face may go on reacting."}]}, {"quantity": "the width of the film's window of self-limited growth up to 400 °C, in K (25 for each temperature in it)", "methods_and_checks": ["Our own mean-field simulations of thermal ALD on one face of the film, every 25 °C from 50 to 650 °C, with rate constants from plane-wave DFT: rev-vdW-DF2's structures and vibrations, and each functional's single points. Doses are 10 Pa of the precursor for 2 s and 100 Pa of each co-reactant for 10 s. optB88-vdW is close kin to rev-vdW-DF2, and RPBE has no dispersion, which can give a molecule a false barrier to landing. The model has only the film's own surface and buries free carbon only where a quantity says so, so it can miss the decomposition that ends a real window. It assumes that by-products never return, so that an uphill cycle can run, that a dose of Si or B limits itself, and that just one layer of a compound film can react in a cycle, and mixes freely. It also assumes that H and a co-reactant's own species don't crowd the precursor's, though in DFT's layers they do. Many windows rest on that, so a note gives rev-vdW-DF2's value with shared crowding where it differs. Each cycle has its own list of steps, whose choice can change a carbon-bearing precursor's growth hundreds of times, and decide whether there is any. A full layer can jam, since a step's products need their whole size in it, which can give a false lack of growth. Growth can be very sensitive to those sizes: making one residue 7% smaller cut one cycle's a hundredfold, and giving fragments that differ only in H their own sizes, in place of one, moved some onsets by over 200 K, in several functionals alike. Growth counts as the film's where it's near its composition, the precursor doesn't go on depositing with its residues, and no one foreign solid stays favoured, with over one atom a nm² of its foreign elements on the face, through all the doses (in unlimited growth, the precursor's) of the last cycle, or of most of the last ones where they swing. One usually is after some dose, so a real film may be impure. Growth doesn't count as self-limited where a longer dose of the precursor, or of a co-reactant with Al or Zn, was found to raise the deposit steeply, to several layers. All four functionals put every checked deposition from a halide, a carbonyl or RuO4 too far uphill, by about half of its enthalpy's mean size, so a lack of growth, or etching, may be false even where they agree. This model missed our pass mark against published processes (70% of each outcome right, and temperatures within 50 K, better than guessing their median and 75% in order). So did an earlier version, whose cases guided its changes. It ran at its own doses, on flat faces, and is fitted to no case, but wasn't built blind to any. Growth counted, self-limited or not, at any temperature that the paper tried, unless one foreign solid stayed favoured. The figures are rev-vdW-DF2's. Its new cases are too few for a pass. Of 6 processes that grew the metal, it grew it in 3, but all of those are just old cases with one more dose. In 6 that grew an oxide or a nitride, it grew no metal, but nothing else either. For 7 precursors, its temperatures of decomposition were a mean 219 K from the published ones (42% of the absolute temperature; +162 K with its sign), or 120 K (23%; +40 K) if their carbon can become graphite, against 85 K for guessing their median. Many of the published ones are only upper bounds, and one is disputed. On the old cases, which are no test of the changes, it grew the metal in 19 of the 24 that did (RPBE in 4, and rev-vdW-DF2 in 2 if every adsorbate crowds every other), and wrongly in 3 of the 11 that didn't. It was off by 78 K (16%; +58 K) in 18 lowest reported temperatures of growth, against 47 K for guessing, and by 267 K (50%; +255 K) in 8 of decomposition, or 126 K (24%; +37 K) with graphite, against 86 K. Temperatures outside 50 to 650 °C count as those ends, and without graphite 9 of the 15 precursors didn't decompose below 650 °C. Most of the processes that grew the metal burn the ligands of Ru, Rh or Ir, and none confirms the model's growth from a chloride, or of a silicide or an aluminide. The model also missed our pass mark on published processes for Co, Cu, Ni, Pt, W and four nitrides, with no silicide or aluminide among them. They were listed beforehand, but the model was then changed after runs on closely related cycles, and a few weren't calculated. In rev-vdW-DF2 it grew the metal in 13 of 15 that did (7 if every adsorbate crowds every other, and 4 in RPBE), though two of those were only a Cu precursor's own decomposition. The count stayed at 13 until more of nitrogen's steps were added, which made it 14, but that came after these results had been seen, so the gain is no test. It grew the metal in just 2 of 12 more that had been set aside as poorer tests. It grew a conducting nitride in 2 of 10 that did, and only from 450 °C. Of 28 that gave an oxide, another nitride or nothing, it wrongly grew the conductor in 11 (4 with that crowding), and nothing in 14. With O₂ or O₃ as the only co-reactant, all 12 processes of Co, Cu, Ni and W really gave oxides, but it gave the metal in 7. It was off by a mean 122 K (23% of the absolute temperature; +89 K with its sign) in 11 lowest reported temperatures of growth, most of all on the nitrides, against 79 K for guessing their median. In 11 temperatures of decomposition, many only bounds and none on Cu or Ni, it was off by 264 K (51%; +264 K), or 135 K (26%; +84 K) with graphite, against 66 K. Those figures count as 650 °C the 2 that didn't grow below that, and the 7 that didn't decompose (1 with graphite)."], "members": [{"member": "Cu(P(CH3)3)(acac)", "note": "As the precursor lands, a ligand already lets go of much of its hold on the metal, so its binding includes that, and its first barriers aren't those of the whole molecule. Whether a search finds such a form is partly chance, and can make similar precursors' binding differ by over 2 eV. The precursor's carbon has no sink in the model's main runs, so any that stays shuts the face, and limits the growth by assumption. A lack of deposition by the precursor alone, or a window's upper end, is therefore no sign that it's stable. In the other limit, if its carbon can also become graphite with no barrier, which may be too easy, the precursor alone still stops up to 650 °C in rev-vdW-DF2. Other residues, or fragments that don't reach bare C, can still shut the face, so that is no sign of stability either. At 200 °C in rev-vdW-DF2 the cycles don't settle, but swing, and their mean is given. Such swings need the model's uniform layer, and may not be real. Near or below the simulated amounts of Cu* and O*, DFT's layers rebuild the face or react, so their saturation is unsure, and a real face may go on reacting.", "rev-vdW-DF2": 0.0, "r²SCAN+rVV10": 0.0, "optB88-vdW": 0.0, "RPBE": 0.0}, {"member": "Cu(P(CH3)3)Cp", "note": "As the precursor lands, a ligand already lets go of much of its hold on the metal, so its binding includes that, and its first barriers aren't those of the whole molecule. Whether a search finds such a form is partly chance, and can make similar precursors' binding differ by over 2 eV. The precursor's carbon has no sink in the model's main runs, so any that stays shuts the face, and limits the growth by assumption. A lack of deposition by the precursor alone, or a window's upper end, is therefore no sign that it's stable. In the other limit, if its carbon can also become graphite with no barrier, which may be too easy, the precursor alone first goes on depositing at 325 °C in rev-vdW-DF2. Only bare C atoms and chains become graphite, so any other fragments can jam the face, and delay that by over 100 K. Growth counts as self-limited at 600 to 650 °C in optB88-vdW, but may not be saturated, since at up to 100 K less the deposit rises steeply with a longer dose. At 350 °C in rev-vdW-DF2; 400 °C in optB88-vdW the cycles don't settle, but swing, and their mean is given. Such swings need the model's uniform layer, and may not be real. In rev-vdW-DF2 at 350 to 400 °C a dose converts or removes nearly all of the main solid in the one layer within reach, so with a deeper reach it might go on. Near or below the simulated amounts of Cu* and CH3*, DFT's layers rebuild the face or react, so their saturation is unsure, and a real face may go on reacting.", "rev-vdW-DF2": 0.0, "r²SCAN+rVV10": 0.0, "optB88-vdW": 0.0, "RPBE": 0.0}, {"member": "Cu(acac)2", "note": "As the precursor lands, a ligand already lets go of much of its hold on the metal, so its binding includes that, and its first barriers aren't those of the whole molecule. Whether a search finds such a form is partly chance, and can make similar precursors' binding differ by over 2 eV. The precursor's carbon has no sink in the model's main runs, so any that stays shuts the face, and limits the growth by assumption. A lack of deposition by the precursor alone, or a window's upper end, is therefore no sign that it's stable. In the other limit, if its carbon can also become graphite with no barrier, which may be too easy, the precursor alone still stops up to 650 °C in rev-vdW-DF2. Other residues, or fragments that don't reach bare C, can still shut the face, so that is no sign of stability either. Near or below the simulated amounts of O*, DFT's layers rebuild the face or react, so their saturation is unsure, and a real face may go on reacting.", "rev-vdW-DF2": 0.0, "r²SCAN+rVV10": 0.0, "optB88-vdW": 0.0, "RPBE": 0.0}, {"member": "Cu(dmap)2", "note": "As the precursor lands, a ligand already lets go of much of its hold on the metal, so its binding includes that, and its first barriers aren't those of the whole molecule. Whether a search finds such a form is partly chance, and can make similar precursors' binding differ by over 2 eV. The precursor's carbon has no sink in the model's main runs, so any that stays shuts the face, and limits the growth by assumption. A lack of deposition by the precursor alone, or a window's upper end, is therefore no sign that it's stable. In the other limit, if its carbon can also become graphite with no barrier, which may be too easy, the precursor alone still stops up to 650 °C in rev-vdW-DF2. Other residues, or fragments that don't reach bare C, can still shut the face, so that is no sign of stability either. Growth counts as self-limited at 525 to 575 °C in optB88-vdW; 600 °C in RPBE, but may not be saturated, since at up to 100 K less the deposit rises steeply with a longer dose. At 125 °C in optB88-vdW, where no growth is given, Cu starts to deposit within 200 more cycles, though perhaps not as the pure film. A functional was run so long at one temperature at most, so growth may start late at others too. In rev-vdW-DF2 at 250 to 325 °C a dose converts or removes nearly all of the main solid in the one layer within reach, so with a deeper reach it might go on. Near or below the simulated amounts of Cu*, dmap* and O*, DFT's layers rebuild the face or react, so their saturation is unsure, and a real face may go on reacting.", "rev-vdW-DF2": 0.0, "r²SCAN+rVV10": 0.0, "optB88-vdW": 0.0, "RPBE": 0.0}, {"member": "Cu(hfac)(cod)", "note": "As the precursor lands, a ligand already lets go of much of its hold on the metal, so its binding includes that, and its first barriers aren't those of the whole molecule. Whether a search finds such a form is partly chance, and can make similar precursors' binding differ by over 2 eV. The precursor's carbon has no sink in the model's main runs, so any that stays shuts the face, and limits the growth by assumption. A lack of deposition by the precursor alone, or a window's upper end, is therefore no sign that it's stable. In the other limit, if its carbon can also become graphite with no barrier, which may be too easy, the precursor alone still stops up to 650 °C in rev-vdW-DF2. Other residues, or fragments that don't reach bare C, can still shut the face, so that is no sign of stability either. Near or below the simulated amounts of F*, DFT's layers rebuild the face or react, so their saturation is unsure, and a real face may go on reacting.", "rev-vdW-DF2": 0.0, "r²SCAN+rVV10": 0.0, "optB88-vdW": 0.0, "RPBE": 0.0}, {"member": "Cu(hfac)(vtms)", "note": "The precursor's carbon has no sink in the model's main runs, so any that stays shuts the face, and limits the growth by assumption. A lack of deposition by the precursor alone, or a window's upper end, is therefore no sign that it's stable. In the other limit, if its carbon can also become graphite with no barrier, which may be too easy, the precursor alone still stops up to 650 °C in rev-vdW-DF2. Other residues, or fragments that don't reach bare C, can still shut the face, so that is no sign of stability either. Near or below the simulated amounts of F*, DFT's layers rebuild the face or react, so their saturation is unsure, and a real face may go on reacting.", "rev-vdW-DF2": 0.0, "r²SCAN+rVV10": 0.0, "optB88-vdW": 0.0, "RPBE": 0.0}, {"member": "Cu(hfac)2", "note": "As the precursor lands, a ligand already lets go of much of its hold on the metal, so its binding includes that, and its first barriers aren't those of the whole molecule. Whether a search finds such a form is partly chance, and can make similar precursors' binding differ by over 2 eV. The precursor's carbon has no sink in the model's main runs, so any that stays shuts the face, and limits the growth by assumption. A lack of deposition by the precursor alone, or a window's upper end, is therefore no sign that it's stable. In the other limit, if its carbon can also become graphite with no barrier, which may be too easy, the precursor alone still stops up to 650 °C in rev-vdW-DF2. Other residues, or fragments that don't reach bare C, can still shut the face, so that is no sign of stability either. At 275 to 325 °C in r²SCAN+rVV10; 325 °C in optB88-vdW the cycles don't settle, but swing, and their mean is given. Such swings need the model's uniform layer, and may not be real. Near or below the simulated amounts of F* and O*, DFT's layers rebuild the face or react, so their saturation is unsure, and a real face may go on reacting.", "rev-vdW-DF2": 0.0, "r²SCAN+rVV10": 0.0, "optB88-vdW": 0.0, "RPBE": 0.0}, {"member": "[Cu(Me-amd)]2", "note": "Any metal from the precursor by itself grows at this compound face's rates, though it would soon cover the face, so such growth may be false. As the precursor lands, a ligand already lets go of much of its hold on the metal, so its binding includes that, and its first barriers aren't those of the whole molecule. Whether a search finds such a form is partly chance, and can make similar precursors' binding differ by over 2 eV. The precursor's carbon has no sink in the model's main runs, so any that stays shuts the face, and limits the growth by assumption. A lack of deposition by the precursor alone, or a window's upper end, is therefore no sign that it's stable. In the other limit, if its carbon can also become graphite with no barrier, which may be too easy, the precursor alone first goes on depositing at 625 °C in rev-vdW-DF2. Only bare C atoms and chains become graphite, so any other fragments can jam the face, and delay that by over 100 K. Growth counts as self-limited at 575 to 650 °C in RPBE, but may not be saturated, since at up to 100 K less the deposit rises steeply with a longer dose. At 200 °C in RPBE, where no growth is given, Cu starts to deposit within 200 more cycles, though perhaps not as the pure film. A functional was run so long at one temperature at most, so growth may start late at others too. At 175 °C in rev-vdW-DF2; 325 °C in r²SCAN+rVV10; 175 to 200 °C in optB88-vdW the cycles don't settle, but swing, and their mean is given. Such swings need the model's uniform layer, and may not be real. Near or below the simulated amounts of Cu* and N*, DFT's layers rebuild the face or react, so their saturation is unsure, and a real face may go on reacting.", "rev-vdW-DF2": 0.0, "r²SCAN+rVV10": 0.0, "optB88-vdW": 0.0, "RPBE": 0.0}, {"member": "[Cu(iPr-amd)]2", "note": "As the precursor lands, a ligand already lets go of much of its hold on the metal, so its binding includes that, and its first barriers aren't those of the whole molecule. Whether a search finds such a form is partly chance, and can make similar precursors' binding differ by over 2 eV. The precursor's carbon has no sink in the model's main runs, so any that stays shuts the face, and limits the growth by assumption. A lack of deposition by the precursor alone, or a window's upper end, is therefore no sign that it's stable. In the other limit, if its carbon can also become graphite with no barrier, which may be too easy, the precursor alone still stops up to 650 °C in rev-vdW-DF2. Other residues, or fragments that don't reach bare C, can still shut the face, so that is no sign of stability either. Near or below the simulated amounts of N*, DFT's layers rebuild the face or react, so their saturation is unsure, and a real face may go on reacting.", "rev-vdW-DF2": 0.0, "r²SCAN+rVV10": 0.0, "optB88-vdW": 0.0, "RPBE": 0.0}, {"member": "[CuCl]3", "note": "For this halide the functionals may err downhill. rev-vdW-DF2's enthalpy of 1/4 [CuCl]4(g) → Cu(s) + 1/2 Cl2(g) at 25 °C is 0.72 eV, 28% under ωB97M-V's 1.00 (which uses the metal's measured sublimation), and optB88-vdW's is near it. So their growth, above all by the precursor alone, may be false or begin too cold. Any metal from the precursor by itself grows at this compound face's rates, though it would soon cover the face, so such growth may be false. In rev-vdW-DF2 CuCl's dose is over 10,000 times its vapour pressure at 50 °C, so it would probably just condense there. The model doesn't let it, so any growth there may be false. Growth counts as self-limited at 550 to 650 °C in RPBE, though it's unlimited at a lower temperature. Only thresholds tell the two apart, so it may still rise in step with the dose. In rev-vdW-DF2 at 325 to 400 °C a dose converts or removes nearly all of the main solid in the one layer within reach, so with a deeper reach it might go on. Near or below the simulated amounts of Cu*, CH3*, CH* and Cl*, DFT's layers rebuild the face or react, so their saturation is unsure, and a real face may go on reacting.", "rev-vdW-DF2": 0.0, "r²SCAN+rVV10": 0.0, "optB88-vdW": 0.0, "RPBE": 0.0}, {"member": "[CuI]3", "note": "For this halide the functionals may err downhill. rev-vdW-DF2's enthalpy of 1/4 [CuI]4(g) → Cu(s) + 1/2 I2(g) at 25 °C is 0.16 eV, 62% under ωB97M-V's 0.42 (which uses the metal's measured sublimation), and optB88-vdW's is near it. So their growth, above all by the precursor alone, may be false or begin too cold. Any metal from the precursor by itself grows at this compound face's rates, though it would soon cover the face, so such growth may be false. In rev-vdW-DF2 CuI's dose is over 10,000 times its vapour pressure at 50 to 175 °C, so it would probably just condense there. The model doesn't let it, so any growth there may be false. Growth counts as self-limited at 250 to 275 °C in r²SCAN+rVV10, though it's unlimited at a lower temperature. Only thresholds tell the two apart, so it may still rise in step with the dose. Near or below the simulated amounts of Cu*, CH3*, CH* and Cl*, DFT's layers rebuild the face or react, so their saturation is unsure, and a real face may go on reacting.", "rev-vdW-DF2": 0.0, "r²SCAN+rVV10": 0.0, "optB88-vdW": 0.0, "RPBE": 0.0}], "agreement": {"margin": 25.0, "all methods but RPBE": {"on_each_member's_sign": {"agree": 0, "disagree": 0, "too_close_to_tell": 11}, "on_each_pair's_order": {"agree": 0, "disagree": 0, "too_close_to_tell": 55}}, "all methods": {"on_each_member's_sign": {"agree": 0, "disagree": 0, "too_close_to_tell": 11}, "on_each_pair's_order": {"agree": 0, "disagree": 0, "too_close_to_tell": 55}}, "r²SCAN+rVV10 against rev-vdW-DF2": {"on_each_member's_sign": {"agree": 0, "disagree": 0, "too_close_to_tell": 11}, "on_each_pair's_order": {"agree": 0, "disagree": 0, "too_close_to_tell": 55}, "mean_difference": 0.0, "mean_absolute_difference_as_percent_of_the_mean_size": null, "mean_absolute_difference_in_changes_between_members_as_percent_of_their_mean_size": null}, "optB88-vdW against rev-vdW-DF2": {"on_each_member's_sign": {"agree": 0, "disagree": 0, "too_close_to_tell": 11}, "on_each_pair's_order": {"agree": 0, "disagree": 0, "too_close_to_tell": 55}, "mean_difference": 0.0, "mean_absolute_difference_as_percent_of_the_mean_size": null, "mean_absolute_difference_in_changes_between_members_as_percent_of_their_mean_size": null}, "RPBE against rev-vdW-DF2": {"on_each_member's_sign": {"agree": 0, "disagree": 0, "too_close_to_tell": 11}, "on_each_pair's_order": {"agree": 0, "disagree": 0, "too_close_to_tell": 55}, "mean_difference": 0.0, "mean_absolute_difference_as_percent_of_the_mean_size": null, "mean_absolute_difference_in_changes_between_members_as_percent_of_their_mean_size": null}}}]}